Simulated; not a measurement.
{"series": "Adsorption of PH3 on H-ended (100) faces", "what_changes": "the semiconductor", "about": "These values are gathered from the members' own records, and the series may have further members that aren't given here. A pair of members is compared in the methods that have both. The methods disagree on it if two put it in opposite orders, each by more than any stated margin, and it's otherwise too close to tell if one is within that margin. Signs are counted likewise. A percentage is null where the mean size is within the margin. Agreement between methods doesn't show that they're right.", "quantities": [{"quantity": "adsorption energy, in eV", "methods_and_checks": ["Plane-wave PAW DFT, with one adsorbate in a periodic slab's cell. A learned potential proposed the poses, r²SCAN+rVV10 relaxed the best, and the other functionals took its lowest structure, which they relaxed again on metals and left as it was elsewhere, so another form may be lower in them. Each value is for the lowest structure found in which the adsorbate stays whole, counted from the clean slab and the free adsorbate, and is negative for binding. A member that reacted in every start, or in effect in its lowest structure, is missing. Reactions weren't searched for and no barrier was calculated, so a member with no remark on a lower product may be only metastable too. Members can also differ in their cell, as each one's coverage shows, and unlike surfaces in their slab's thickness and in how fully they're ended."], "members": [{"member": "diamond(100)-(2×1), with one H on each dimer atom", "note": "1.0 per nm²; no bond to the surface; its class is unchecked against measurements", "r²SCAN+rVV10": -0.17, "rev-vdW-DF2": -0.15, "RPBE-D3": -0.16, "HSE06-D3": -0.19, "ωB97M-V": -0.19}, {"member": "Si(100)-(2×1), with one H on each dimer atom", "note": "0.8 per nm²; no bond to the surface; its class is unchecked against measurements", "r²SCAN+rVV10": -0.2, "rev-vdW-DF2": -0.21, "RPBE-D3": -0.17, "HSE06-D3": -0.32, "ωB97M-V": -0.29}, {"member": "Si₀.₅Ge₀.₅(100)-(2×1), with one H on each dimer atom", "note": "0.8 per nm²; no bond to the surface; its class is unchecked against measurements", "r²SCAN+rVV10": -0.23, "rev-vdW-DF2": -0.22, "RPBE-D3": -0.2, "HSE06-D3": -0.34, "ωB97M-V": -0.31}, {"member": "Ge(100)-(2×1), with one H on each dimer atom", "note": "0.8 per nm²; no bond to the surface; its class is unchecked against measurements", "r²SCAN+rVV10": -0.23, "rev-vdW-DF2": -0.21, "RPBE-D3": -0.2, "HSE06-D3": -0.34, "ωB97M-V": -0.31}, {"member": "GaAs(100)-(2×2), ending in As dimers with one H each", "note": "0.8 per nm²; no bond to the surface; its class is unchecked against measurements", "r²SCAN+rVV10": -0.3, "rev-vdW-DF2": -0.27, "RPBE-D3": -0.27, "HSE06-D3": -0.43, "ωB97M-V": -0.37}], "agreement": {"margin": 0.05, "all methods": {"on_each_member's_sign": {"agree": 5, "disagree": 0}, "on_each_pair's_order": {"agree": 3, "disagree": 0, "too_close_to_tell": 7}}, "rev-vdW-DF2 against r²SCAN+rVV10": {"on_each_member's_sign": {"agree": 5, "disagree": 0}, "on_each_pair's_order": {"agree": 5, "disagree": 0, "too_close_to_tell": 5}, "mean_difference": 0.014, "mean_absolute_difference_as_percent_of_the_mean_size": 8.0, "mean_absolute_difference_in_changes_between_members_as_percent_of_their_mean_size": 31.0}, "RPBE-D3 against r²SCAN+rVV10": {"on_each_member's_sign": {"agree": 5, "disagree": 0}, "on_each_pair's_order": {"agree": 4, "disagree": 0, "too_close_to_tell": 6}, "mean_difference": 0.026, "mean_absolute_difference_as_percent_of_the_mean_size": 11.5, "mean_absolute_difference_in_changes_between_members_as_percent_of_their_mean_size": 13.8}, "HSE06-D3 against r²SCAN+rVV10": {"on_each_member's_sign": {"agree": 5, "disagree": 0}, "on_each_pair's_order": {"agree": 6, "disagree": 0, "too_close_to_tell": 4}, "mean_difference": -0.098, "mean_absolute_difference_as_percent_of_the_mean_size": 43.4, "mean_absolute_difference_in_changes_between_members_as_percent_of_their_mean_size": 79.3}, "ωB97M-V against r²SCAN+rVV10": {"on_each_member's_sign": {"agree": 5, "disagree": 0}, "on_each_pair's_order": {"agree": 6, "disagree": 0, "too_close_to_tell": 4}, "mean_difference": -0.068, "mean_absolute_difference_as_percent_of_the_mean_size": 30.1, "mean_absolute_difference_in_changes_between_members_as_percent_of_their_mean_size": 51.7}}}]}